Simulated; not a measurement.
{"material": "amorphous La₅₆Si₄₄ oxynitride with 30% N", "family": "silicate, aluminate and oxynitride glasses", "design": {"Al": 0, "Mg": 0, "Sr": 0, "La": 56, "Y": 0, "Sc": 0, "Ta": 0, "Ti": 0, "nitrogen": 30}, "nominal_atomic_percent": {"La": 22.44, "Si": 17.63, "O": 41.95, "N": 17.98}, "method": "One small cell of this glass, which a learned potential quenched from the melt. r²SCAN in the DFT code relaxed the atoms without spin, in a cell whose volume the potential had set, and HSE06 was run on the result. A gap lies between a cell's highest filled and lowest empty levels at Γ, so tail and defect states count. The formation energy is from the elements' crystals and O₂ and N₂ molecules, with no correction. The quench is many orders of magnitude faster than any real melt's, and the glass has no hydrogen or pores, so a deposited film may be denser or lighter. This composition may crystallise, unmix or lose nitrogen when it is really melted.", "check_against_measurements": "None of these values has been checked against measurements.", "atoms_in_the_cell": {"La": 17, "N": 15, "O": 33, "Si": 15}, "shows_crystalline_order": false, "formation_energy_ev_per_atom": -2.763, "r2scan_gap_ev": 3.165, "hse06_gap_ev": 4.037, "relaxation": {"converged": true, "steps": 8, "energy_change_ev": -0.136, "largest_force_left_ev_per_angstrom": 0.053}, "structure_from_the_learned_potential": {"cubic_cell_side_angstrom": 10.575, "positions_angstrom": {"La": [[7.739, 5.677, 8.602], [4.267, 9.107, 3.314], [1.764, 5.27, 7.116], [6.566, 3.382, 2.83], [8.104, 7.738, 2.232], [0.848, 9.892, 5.225], [4.796, 7.205, 7.31], [7.451, 10.412, 4.75], [0.457, 7.925, 8.955], [5.662, 10.395, 9.558], [1.688, 1.548, 8.341], [3.068, 2.912, 4.801], [0.32, 4.264, 0.111], [9.113, 0.384, 0.662], [4.63, 3.525, 9.05], [3.713, 6.66, 0.195], [9.414, 2.896, 6.221]], "N": [[1.983, 10.161, 1.685], [7.889, 0.836, 7.015], [7.251, 3.244, 8.177], [4.058, 4.244, 6.734], [0.013, 1.727, 2.006], [10.166, 6.023, 4.754], [5.164, 1.398, 7.613], [9.053, 9.621, 9.039], [6.503, 2.897, 5.546], [3.755, 1.087, 10.555], [5.03, 4.676, 4.172], [2.349, 5.348, 4.259], [9.589, 1.82, 9.08], [9.291, 3.456, 3.869], [1.417, 7.953, 3.397]], "O": [[1.912, 0.97, 3.922], [9.148, 8.602, 4.934], [8.549, 3.955, 10.439], [5.345, 5.74, 9.372], [0.651, 7.775, 6.454], [8.048, 5.509, 2.832], [6.511, 8.915, 3.252], [0.09, 5.521, 8.87], [8.881, 6.958, 7.094], [2.198, 3.679, 9.313], [1.452, 7.624, 0.635], [6.685, 8.145, 8.733], [10.56, 0.281, 7.188], [5.054, 10.317, 5.304], [4.201, 7.303, 4.977], [7.31, 9.249, 0.454], [2.811, 0.666, 6.419], [4.025, 9.035, 0.308], [7.188, 1.608, 10.372], [4.793, 3.505, 0.943], [4.352, 9.477, 7.728], [8.031, 1.309, 2.757], [4.155, 6.745, 2.5], [0.17, 5.491, 2.456], [8.721, 7.229, 10.272], [10.046, 9.044, 1.778], [6.427, 5.602, 6.486], [2.761, 6.866, 8.55], [9.739, 1.006, 4.633], [2.511, 2.443, 1.909], [1.765, 10.042, 9.56], [1.097, 3.099, 6.433], [4.849, 1.499, 2.622]], "Si": [[9.494, 1.907, 3.281], [3.942, 5.998, 3.975], [4.047, 2.104, 1.337], [1.553, 1.152, 2.357], [1.066, 6.314, 3.739], [2.855, 10.201, 0.182], [4.352, 0.183, 6.714], [9.178, 0.421, 8.061], [8.117, 2.666, 9.518], [7.946, 8.528, 9.671], [5.55, 4.38, 5.816], [6.638, 2.056, 7.052], [9.463, 5.055, 3.496], [9.742, 7.332, 5.809], [1.057, 8.619, 1.882]]}}, "structure_relaxed_by_dft": {"cubic_cell_side_angstrom": 10.575, "positions_angstrom": {"La": [[7.747, 5.677, 8.605], [4.271, 9.119, 3.32], [1.815, 5.255, 7.135], [6.531, 3.382, 2.851], [8.135, 7.754, 2.274], [0.833, 9.893, 5.248], [4.836, 7.186, 7.31], [7.446, 10.445, 4.76], [0.456, 7.962, 8.944], [5.68, 10.392, 9.556], [1.704, 1.561, 8.348], [3.032, 2.909, 4.801], [0.291, 4.298, 0.051], [9.094, 0.409, 0.674], [4.639, 3.508, 9.053], [3.711, 6.669, 0.177], [9.412, 2.947, 6.222]], "N": [[1.968, 10.15, 1.644], [7.919, 0.86, 7.008], [7.264, 3.27, 8.165], [4.055, 4.258, 6.737], [0.024, 1.69, 2.061], [10.139, 6.056, 4.713], [5.19, 1.395, 7.638], [9.034, 9.643, 9.077], [6.485, 2.868, 5.541], [3.724, 1.1, 10.521], [5.002, 4.673, 4.177], [2.341, 5.374, 4.244], [9.599, 1.84, 9.077], [9.259, 3.473, 3.866], [1.399, 7.969, 3.388]], "O": [[1.965, 0.874, 3.916], [9.164, 8.637, 4.935], [8.543, 3.939, 10.455], [5.345, 5.721, 9.37], [0.636, 7.766, 6.445], [8.037, 5.513, 2.797], [6.514, 8.934, 3.272], [0.005, 5.506, 8.81], [8.844, 6.967, 7.065], [2.178, 3.721, 9.295], [1.434, 7.609, 0.623], [6.697, 8.142, 8.77], [0.005, 0.226, 7.229], [5.074, 10.326, 5.313], [4.18, 7.297, 5.001], [7.323, 9.233, 0.492], [2.834, 0.663, 6.429], [4.022, 9.029, 0.297], [7.17, 1.618, 10.339], [4.778, 3.482, 0.968], [4.37, 9.481, 7.732], [8.039, 1.318, 2.78], [4.172, 6.753, 2.502], [0.165, 5.481, 2.433], [8.75, 7.219, 10.272], [10.044, 9.051, 1.755], [6.428, 5.561, 6.485], [2.745, 6.895, 8.571], [9.735, 1.04, 4.675], [2.53, 2.401, 1.933], [1.787, 10.016, 9.52], [1.117, 3.079, 6.426], [4.876, 1.432, 2.593]], "Si": [[9.496, 1.919, 3.305], [3.934, 6.008, 3.973], [4.056, 2.068, 1.34], [1.568, 1.12, 2.367], [1.055, 6.326, 3.715], [2.854, 10.196, 0.16], [4.375, 0.185, 6.727], [9.186, 0.425, 8.077], [8.117, 2.674, 9.507], [7.959, 8.52, 9.713], [5.546, 4.357, 5.803], [6.655, 2.065, 7.06], [9.449, 5.063, 3.462], [9.727, 7.345, 5.805], [1.049, 8.617, 1.866]]}}, "run_times": ["a learned potential's quench at 7 K/ps in LAMMPS, 4 melts to a run, 4 runs (399 to 402 atoms): 3,581 to 3,732 s each on 4 vCPUs (AMD EPYC).", "a learned potential's quench of 6 small cells in LAMMPS (80 atoms): 233 s on 4 vCPUs (AMD EPYC).", "r²SCAN relaxation, 6 runs (80 to 82 atoms): 37 to 78 s each on 16 vCPUs (AMD EPYC, Intel Xeon).", "r²SCAN single point, 6 runs (80 to 82 atoms): 9 to 21 s each on 16 vCPUs (AMD EPYC).", "HSE06 single point, 6 runs (80 to 82 atoms): 62 to 245 s each on 16 vCPUs (AMD EPYC, Intel Xeon)."]}